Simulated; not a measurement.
{"formula": "Ba2PH", "space_group": "P2_1/c", "property": "Bader charges", "method": {"name": "r²SCAN+rVV10, with Bader's analysis of the density", "program": "our DFT code", "known_error": "In our tests on over 100 crystals, our DFT code's and VASP's mean charges of an element differed by 0.01 e in the median, and by about 0.3 e at most, in perchlorates, where our DFT code's match a calculation with all the electrons."}, "notes": ["A Bader charge is not an oxidation state: in a salt it's usually smaller, and in an alloy it also counts how the atoms share the space.", "Our own script averages the atoms' charges, and gives any maximum of the density on a bond between two like atoms of a non-metal or metalloid to those atoms.", "The remaining notes are on the crystal's structure and ground state.", "The gap in r²SCAN+rVV10 is typically 20 to 30% too narrow, by our tests."], "structure": {"cell": {"a": 7.656, "b": 8.421, "c": 7.456, "beta": 103.88}, "sites": [["Ba", "4e", 0.0743, 0.1223, 0.2667], ["Ba", "4e", 0.4182, 0.7379, 0.4804], ["P", "4e", 0.2986, 0.0591, 0.6903], ["H", "4e", 0.1411, 0.6578, 0.6334]], "relaxed_in": "r²SCAN+rVV10", "starting_structure": "a guess, made by putting other elements into another crystal's structure, and relaxing or resizing it with learned potentials"}, "values": {"mean_charges_e": {"Ba": 1.32, "P": -1.89, "H": -0.75}, "mean_basin_volumes_Å3": {"Ba": 29.5, "P": 43.0, "H": 14.7}}, "ground_state": {"method": "r²SCAN+rVV10", "program": "our DFT code", "energy_above_hull_meV_per_atom": 9, "magnetic_order": "none"}, "run_times": {"this_property": ["Our DFT code, r²SCAN+rVV10 single point with Bader charges (16 atoms, 90 k-points): 17 s on 16 vCPUs (Intel Xeon)."]}}